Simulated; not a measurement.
{"material": "Fd-3m YRh₂(100) on P4₂/nmc ZrO₂(001)", "family": "metals on semiconductors and insulators", "design": {"substrate": "ZrO2 P4_2/nmc", "film": "YRh2", "fit": 1}, "method": "One abrupt interface between two stoichiometric slabs in vacuum, at 0 K, with the film strained to the substrate. Indices are on the axes of each space group's standard setting. Each crystal was relaxed beforehand in r²SCAN+rVV10 in VASP. The learned potential PET-MAD ranked its faces and endings, and with D3 chose the arrangement, and but for magnetic metals and some other magnets set the film's thinning and inner displacements and each slab's far face, which DFT holds as they are. r²SCAN+rVV10 in our DFT code (PAW, 480 eV, dipole correction) relaxed up to 6 Å on each side of the interface, and the same atoms of each slab alone, for up to three pairs of endings. The values are those of the pair with the highest work of separation less the cost of its two cuts, which is the potential's less what the bare slabs gain in DFT. Band edges are those of the unstrained bulk crystals in HSE06, plus any spin–orbit shift from r²SCAN in VASP, lined up by the atoms' potentials in each slab's middle, and followed to the interface along any field there.", "check_against_measurements": {"summary": "The barriers were compared with published measurements on 249 pairs, whatever face was measured and with a pair's two barriers related by its measured gap, and were 0.45 eV off for electrons and 0.53 for holes (root mean square), with the largest misses on wide gaps. Their differences between two substrates under one metal beat predicting none, though for electrons only narrowly without the gaps of over 5 eV, but those between two metals on one substrate didn't: they were 0.44 eV off against 0.38, though 70% of those measured at 0.2 eV or more had the right sign. The works were compared with those of 62 pairs, mostly from liquid drops on ceramics or glass and then raised by 28% (the median by which the solid metals' calculated surface energies exceed their liquids' measured surface tensions), and were 0.76 J/m² too high on average, most of all on nitrides, SiC and diamond, and their differences were worse than predicting none (1.04 against 0.54 J/m²). The dipole is unchecked. Where two metals' barriers were calculated to differ by 0.65 eV or more, the measured difference was typically a third of that, so a ranking of metals is the calculation's, and may not hold in real contacts. The 25 electron barriers that were calculated at 0.6 eV or less, with 1.5 eV or more for holes, were 0.5 eV too low on average. About a fifth of the library was added after this comparison: most of its magnets, ordered alloys and semimetals, every crystal of over 24 atoms, and those with Pr, Nd or a noble gas. Eleven electron barriers with those metals, seven of them Cr's, were then 0.77 eV off, or 0.43 without Cr on BN, which was 2.2 eV too low. Three more were stopped unfinished.", "properties": {"electron barrier": {"bar": "missed, with an error in a change of substrate of 0.63 eV, against a bar of 0.40 and 1.31 for predicting no change", "least_change_taken_as_resolved": "0.65 eV"}, "hole barrier": {"bar": "missed, with an error in a change of substrate of 0.80 eV, against a bar of 0.40 and 1.71 for predicting no change", "least_change_taken_as_resolved": "0.8 eV"}}, "failed": {"a barrier's change between two metals on one substrate": "an error of 0.44 eV, against a bar of 0.40 and 0.38 for predicting no change", "work of separation": "an error in a change of 1.04 J/m², against a bar of 0.45 and 0.54 for predicting no change"}}, "known_limit": "Against measurements of liquid metals on crystals with a gap, this method's works of separation did worse than predicting no change. They are those of ideal, clean faces, and can be many times the measured ones, above all on diamond, SiC and nitrides.", "warnings": ["Nothing tests how far the two crystals would react in time, or whether this interface could be grown. Other faces, endings or oxygen contents can give very different values."], "substrate": {"formula": "ZrO2", "space_group": "P4_2/nmc", "lattice_lengths_A": [3.596, 3.596, 5.201], "face": "(001)", "cells_in_the_ending": 1, "outer_planes_before_relaxing": "O, Zr at 1.0 Å, O at 2.1 Å, O at 2.6 Å", "on_the_relaxed_bare_face": "each element's outermost atom lies at a depth of 0.0 Å for O and 0.9 Å for Zr", "hse06_gap_eV": 5.69, "r2scan_rvv10_gap_without_spin_orbit_coupling_eV": 4.58, "spin_orbit_coupling_included": true, "bare_ionisation_energy_eV": 8.9, "bare_electron_affinity_eV": 3.21}, "film": {"formula": "YRh2", "space_group": "Fd-3m", "lattice_lengths_A": [7.482, 7.482, 7.482], "face": "(100)", "cells_in_the_ending": 1, "outer_planes_before_relaxing": "Rh₂, Y at 0.9 Å, Rh₂ at 1.9 Å, Y at 2.8 Å", "on_the_relaxed_bare_face": "each element's outermost atom lies at a depth of 0.0 Å for Rh and 0.6 Å for Y", "note": "The lattice lengths are the unstrained crystal's, and the bare levels the strained film's.", "bare_work_function_eV": 4.36}, "fit": "1 cell of YRh₂(100) on 2 of ZrO₂(001), with [01-1] along [110], in 25.9 Å² and 63 atoms; the film is strained by −3.9% and −3.9% in the plane and +4.8% along its normal", "values": {"electron_barrier_eV": 1.25, "hole_barrier_eV": 4.45, "work_of_separation_J_per_m2": 2.13, "shortest_distance_across_A": 2.19, "interface_dipole_eV": -0.09}, "standard_errors": {"work_of_separation_J_per_m2": 0.02, "electron_barrier_eV": 0.04, "hole_barrier_eV": 0.04, "interface_dipole_eV": 0.32, "shortest_distance_across_A": 0.01}, "definitions": {"electron_barrier_eV": "The substrate's conduction edge less the Fermi level.", "hole_barrier_eV": "The Fermi level less the substrate's valence edge.", "work_of_separation_J_per_m2": "The energy to part the interface into two relaxed slabs, with the film still strained.", "shortest_distance_across_A": "The shortest distance between an atom of the substrate and one of the film.", "interface_dipole_eV": "How far joining raises the film's levels against the substrate's, from where a common vacuum level puts them.", "standard_errors": "Rough allowances for tied endings, a field in a slab, charge in r²SCAN's bands or a semimetal's gap on the k-mesh. They aren't statistical, and leave out the method's own error."}, "search": ["the learned potential PET-MAD, with D3's dispersion, relaxed 30 placings of 3 pairs of endings, and has a work of separation of 2.15 J/m² for this one", "ZrO₂ ends, before relaxing and in one cell of its face, in O, Zr at 1.0 Å, O at 2.1 Å, O at 2.6 Å", "YRh₂ ends, before relaxing and in one cell of its face, in Rh₂, Y at 0.9 Å, Rh₂ at 1.9 Å, Y at 2.8 Å"], "other_endings": ["in the same DFT with YRh₂ ending in Rh, Y at 0.9 Å, Rh₂ at 1.9 Å, Y at 2.8 Å (the cut goes through a plane of Rh₂, and leaves it partly filled, with Rh), which ranks 0.15 J/m² behind: electron barrier 1.17 eV, hole barrier 4.52 eV, dipole −0.73 eV and work of separation 2.18 J/m², with a bare work function of 3.65 eV for YRh₂ and Rh–O nearest across (its joined cell's furthest atom, of O, moved 0.58 Å)", "in the same DFT with YRh₂ ending in Y, Rh₂ at 0.9 Å, Y at 1.9 Å, Rh₂ at 2.8 Å, which ranks 0.41 J/m² behind: electron barrier 0.97 eV, hole barrier 4.72 eV, dipole −1.11 eV and work of separation 1.73 J/m², with a bare work function of 3.06 eV for YRh₂ and Y–O nearest across (its joined cell's furthest atom, of O, moved 0.51 Å)", "another pair of endings ties with the first, in this ranking or in the potential's alone, so its values could have come first"], "bonding": "shortest distance across 2.19 Å (Rh–O, the film's atom first); contacts within 1.17 times their covalent radii and 0.7 Å of both atoms' shortest: Rh–O 7.7 per nm² at 2.19 Å, Y–O 7.7 per nm² at 2.28 Å, Rh–Zr 7.7 per nm² at 2.81–2.82 Å", "structure": {"cell_A": [[3.596, 3.596, 0.0], [-3.596, 3.596, 0.0], [0.0, 0.0, 44.8]], "symbols": "O Zr O O Zr O O Zr O O Zr O O Zr O O Zr O O Zr O O Zr O O Zr O O Zr O O Zr O O Zr O O Zr O O Zr O Y Rh Rh Y Rh Rh Y Rh Rh Y Rh Rh Y Rh Rh Y Rh Rh Y Rh Rh", "substrate_atoms": 42, "positions_from_the_learned_potential_A": [[-1.82, 3.6, 6.6], [1.78, 1.8, 7.55], [-0.02, 1.81, 8.49], [-1.81, 3.6, 9.22], [3.58, 3.6, 10.19], [-0.01, 1.8, 11.2], [-1.8, 3.6, 11.8], [1.8, 1.8, 12.81], [-0.0, 1.8, 13.85], [-1.8, 3.6, 14.37], [0.0, 0.0, 15.41], [-0.0, 1.8, 16.45], [-1.8, 3.6, 16.97], [1.8, 1.8, 18.01], [-0.0, 1.81, 19.07], [-1.79, 3.62, 19.61], [0.01, 0.02, 20.62], [0.15, 1.84, 21.65], [-1.77, 3.57, 22.24], [-1.73, 5.41, 23.18], [0.03, 2.17, 24.22], [1.78, 3.6, 6.6], [1.78, 5.4, 7.55], [-0.02, 5.4, 8.49], [1.78, 3.6, 9.22], [-0.02, 3.6, 10.19], [-0.01, 5.4, 11.2], [1.8, 3.6, 11.8], [1.8, 5.39, 12.81], [-0.0, 5.39, 13.85], [1.8, 3.6, 14.37], [-0.0, 3.6, 15.41], [-0.0, 5.39, 16.45], [1.8, 3.6, 16.97], [1.8, 5.39, 18.01], [0.0, 5.43, 19.08], [1.8, 3.62, 19.63], [-0.01, 3.61, 20.59], [0.02, 5.39, 21.66], [1.97, 3.66, 22.29], [-1.73, 1.82, 23.24], [0.11, 5.06, 24.22], [-3.53, 3.61, 38.2], [0.94, 4.47, 37.32], [-0.8, 2.75, 37.33], [-1.73, 5.41, 36.21], [-2.63, 2.71, 35.44], [-0.83, 0.93, 35.43], [0.07, 3.62, 34.36], [-2.63, 4.51, 33.44], [-0.83, 6.32, 33.44], [-1.73, 1.82, 32.45], [0.97, 2.72, 31.47], [-0.83, 4.52, 31.47], [-3.53, 3.61, 30.44], [0.95, 4.5, 29.52], [-0.82, 2.72, 29.53], [-1.73, 5.41, 28.41], [-2.49, 2.81, 27.56], [2.63, 4.43, 27.56], [0.06, 3.61, 26.02], [-2.67, 4.5, 25.7], [-0.79, 6.31, 25.72]], "relaxed_positions_A": [[-1.82, 3.6, 6.6], [1.78, 1.8, 7.55], [-0.02, 1.81, 8.49], [-1.81, 3.6, 9.22], [3.58, 3.6, 10.19], [-0.01, 1.8, 11.2], [-1.8, 3.6, 11.8], [1.8, 1.8, 12.81], [0.0, 1.8, 13.85], [-1.8, 3.6, 14.37], [0.0, 0.0, 15.41], [0.0, 1.8, 16.45], [-1.8, 3.6, 16.97], [1.8, 1.8, 18.01], [0.0, 1.79, 19.04], [-1.79, 3.6, 19.59], [0.0, 0.01, 20.63], [0.07, 1.83, 21.63], [-1.82, 3.58, 22.23], [-1.76, 5.4, 23.2], [-0.03, 2.18, 24.19], [1.78, 3.6, 6.6], [1.78, 5.4, 7.55], [-0.02, 5.4, 8.49], [1.78, 3.6, 9.22], [-0.02, 3.6, 10.19], [-0.01, 5.4, 11.2], [1.8, 3.6, 11.8], [1.8, 5.39, 12.81], [0.0, 5.39, 13.85], [1.8, 3.6, 14.37], [0.0, 3.6, 15.41], [0.0, 5.39, 16.45], [1.8, 3.6, 16.97], [1.8, 5.39, 18.01], [0.0, 5.41, 19.04], [1.79, 3.61, 19.6], [-0.0, 3.61, 20.61], [-0.0, 5.39, 21.63], [1.91, 3.64, 22.25], [-1.76, 1.81, 23.21], [0.1, 5.03, 24.19], [-3.55, 3.6, 38.16], [0.91, 4.46, 37.29], [-0.82, 2.74, 37.29], [-1.76, 5.4, 36.17], [-2.65, 2.7, 35.41], [-0.86, 0.92, 35.4], [0.05, 3.61, 34.32], [-2.66, 4.5, 33.41], [-0.85, 6.31, 33.41], [-1.75, 1.81, 32.41], [0.95, 2.71, 31.43], [-0.85, 4.51, 31.43], [-3.55, 3.61, 30.39], [0.94, 4.49, 29.5], [-0.84, 2.72, 29.49], [-1.75, 5.4, 28.34], [-2.54, 2.76, 27.56], [2.64, 4.45, 27.56], [0.04, 3.6, 25.97], [-2.7, 4.46, 25.67], [-0.81, 6.33, 25.68]], "largest_force_eV_per_A": 0.024}, "run_times": ["structure search with the learned potential PET-MAD and D3 (63 atoms): 187 s on 16 vCPUs (AMD EPYC).", "r²SCAN+rVV10 potentials and edges of a bulk crystal in our DFT code (6 atoms): 4 s on 16 vCPUs (AMD EPYC).", "HSE06 band edges of a bulk crystal in our DFT code (6 atoms): 6 s on 16 vCPUs (AMD EPYC).", "r²SCAN+rVV10 relaxation of a slab in our DFT code, 7 runs (21 to 63 atoms): 53 to 434 s each on 16 vCPUs (Intel Xeon).", "r²SCAN+rVV10 single point of a slab in our DFT code, 7 runs (21 to 63 atoms): 24 to 196 s each on 16 vCPUs (Intel Xeon)."]}